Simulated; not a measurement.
{"formula": "CaPt4Sn2", "space_group": "P4_2/mnm", "property": "Bader charges", "method": {"name": "r²SCAN, with Bader's analysis of the density", "program": "our DFT code", "known_error": "In our tests on over 100 crystals, our DFT code's and VASP's mean charges of an element differed by 0.01 e in the median, and by about 0.3 e at most, in perchlorates, where our DFT code's match a calculation with all the electrons."}, "notes": ["A Bader charge is not an oxidation state: in a salt it's usually smaller, and in an alloy it also counts how the atoms share the space.", "Our own script averages the atoms' charges, and gives any maximum of the density on a bond between two like atoms of a non-metal or metalloid to those atoms.", "Electrons between the atoms, as in an electride, count as an atom's unless the density has a maximum there.", "The values leave out spin–orbit coupling."], "values": {"mean_charges_e": {"Ca": 1.45, "Pt": -0.72, "Sn": 0.71}, "mean_basin_volumes_Å3": {"Ca": 14.0, "Pt": 21.5, "Sn": 18.1}}, "structure": {"cell": {"a": 8.023, "c": 4.23}, "sites": [["Ca", "2a", 0, 0, 0], ["Pt", "8i", 0.1597, 0.5849, 0], ["Sn", "4f", 0.2779, 0.2779, 0]], "relaxed_in": "r²SCAN", "starting_structure": "a guess, made by putting other elements into a known structure and scaling its cell"}, "ground_state": {"method": "r²SCAN", "program": "our DFT code", "energy_above_hull_meV_per_atom": 165, "magnetic_order": "none"}, "notes_on_the_results": {"notes": ["The remaining notes are on the crystal's structure and ground state.", "Another structure of this formula, one built by analogy with a form of CaNi₄Sn₂, in space group I4/mcm, lies 54 meV per atom below the crystal."]}, "run_times": {"this_property": ["Our DFT code, r²SCAN single point with Bader charges (14 atoms, 350 k-points): 78 s on 4 vCPUs (Intel Xeon)."]}}